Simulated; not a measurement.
{"step": "C2H5* + O* → C2H4* + OH*", "face": "W(110)", "method": "r²SCAN+rVV10 single points in two plane-wave PAW programs, our DFT code and VASP 6.6.1 (at 600 eV, mostly on its GW or hard potentials, with real-space projectors and from a rough start in RPBE), on a saddle and the minima on its two sides, as rev-vdW-DF2 made them from a learned potential's path. They share the slab of 64 atoms, the k-mesh and the smearing. Both values are without spin, so that they can be compared. rev-vdW-DF2 found no moment at the saddle, though r²SCAN may have a lower, magnetic state. The minima needn't be the lowest states of the reactants and products, and a star marks what is adsorbed. This tests the programs, and says nothing of the functional's own error.", "bonded": {"before": "C to 3 W; H to 1 W (×2); C to 1 W; O to 3 W", "top": "C to 3 W; H to 1 W; C to 1 W; O to 3 W", "after": "C to 3 W; H to 1 W (×2); C to 1 W; O to 3 W"}, "top_above_the_minimum_before_it_eV": {"our DFT code": 1.395, "VASP": 1.393, "difference": "0.002 eV, 0.1% of their mean size"}, "top_above_the_minimum_after_it_eV": {"our DFT code": 0.498, "VASP": 0.491, "difference": "0.007 eV, 1.4% of their mean size"}, "run_times": ["r²SCAN+rVV10 single point on a slab in our DFT code, with a search for lower electronic states, 3 runs (72 atoms): 187 to 499 s each on 16 vCPUs (AMD EPYC, Intel Xeon)."]}